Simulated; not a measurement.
{"material": "amorphous As₃₉Te₆₁", "family": "chalcogenide glasses", "design": {"Ge": 0, "As": 39, "Sb": 0, "Si": 0, "Ga": 0, "chalcogens": {"Te": 100}}, "nominal_atomic_percent": {"As": 39, "Te": 61.0}, "method": "One small cell of this glass, which a learned potential quenched from the melt. r²SCAN-D3 in the DFT code relaxed the atoms without spin, in a cell whose volume the potential had set, and HSE06 was run on the result. A gap lies between a cell's highest filled and lowest empty levels at Γ. The gap without tail states leaves about four orbitals per hundred atoms out of each band. The formation energy is from the elements' crystals, with no correction. The quench is many orders of magnitude faster than any real melt's, and the glass has no hydrogen or pores, so a deposited film may be denser or lighter. This composition may crystallise or unmix when it is really melted. In tests r²SCAN-D3 lowered the potential's resting cells by 20 to 75 meV/atom, so the potential's structures are approximate.", "check_against_measurements": "None of these values has been checked against measurements.", "atoms_in_the_cell": {"As": 32, "Te": 50}, "shows_crystalline_order": false, "formation_energy_ev_per_atom": 0.113, "r2scan_gap_ev": 0.256, "r2scan_gap_without_tail_states_ev": 1.003, "hse06_gap_ev": 0.5, "hse06_gap_without_tail_states_ev": 1.328, "relaxation": {"converged": true, "steps": 26, "energy_change_ev": -3.431, "largest_force_left_ev_per_angstrom": 0.048}, "structure_from_the_learned_potential": {"cubic_cell_side_angstrom": 13.87, "positions_angstrom": {"As": [[4.997, 4.057, 1.337], [0.308, 7.401, 7.002], [0.635, 7.928, 1.68], [10.795, 12.061, 3.616], [5.519, 8.982, 9.054], [9.002, 11.142, 5.089], [13.019, 8.202, 4.961], [4.417, 4.687, 4.862], [5.623, 4.445, 11.262], [9.45, 2.289, 11.703], [4.423, 8.041, 1.045], [11.042, 10.835, 13.23], [8.833, 7.945, 0.088], [3.051, 12.99, 11.565], [7.455, 10.603, 8.72], [8.614, 10.277, 13.077], [10.874, 0.818, 10.222], [1.638, 4.464, 8.13], [0.913, 9.429, 3.684], [1.682, 0.95, 1.018], [8.864, 8.821, 2.438], [12.916, 1.917, 11.12], [2.713, 6.701, 2.23], [13.74, 13.738, 2.41], [11.634, 4.688, 5.396], [9.128, 3.997, 9.915], [4.391, 11.509, 13.099], [7.341, 12.953, 4.667], [5.793, 2.616, 4.555], [3.551, 10.412, 9.542], [4.475, 12.727, 9.509], [5.796, 5.209, 6.878]], "Te": [[6.834, 12.315, 10.594], [8.655, 2.379, 2.066], [0.926, 3.474, 1.274], [9.684, 6.209, 4.242], [4.865, 1.324, 6.644], [13.354, 1.941, 6.997], [5.817, 13.465, 0.26], [11.754, 6.93, 10.873], [13.43, 13.67, 12.61], [11.427, 7.566, 13.617], [5.19, 11.602, 5.44], [2.313, 10.616, 7.229], [3.0, 4.823, 13.633], [13.473, 5.851, 3.872], [3.002, 8.058, 4.632], [5.666, 8.481, 11.648], [9.328, 9.112, 9.989], [10.107, 1.302, 4.263], [11.188, 11.106, 10.569], [2.413, 11.493, 0.995], [10.22, 12.158, 7.182], [7.412, 6.388, 10.945], [7.732, 11.136, 1.571], [11.371, 9.7, 2.45], [1.035, 0.583, 8.843], [13.783, 9.652, 8.3], [2.25, 3.469, 5.752], [3.48, 6.307, 8.655], [12.556, 11.984, 5.588], [12.633, 2.143, 3.155], [2.688, 2.644, 9.756], [3.446, 0.913, 3.016], [10.931, 13.412, 13.827], [10.625, 2.395, 8.171], [1.503, 13.358, 4.431], [4.219, 1.28, 12.468], [11.993, 6.074, 7.674], [7.835, 3.798, 5.782], [6.808, 2.856, 9.501], [0.243, 5.495, 11.439], [6.345, 7.656, 6.015], [2.045, 7.493, 10.837], [6.222, 6.35, 1.906], [4.919, 9.732, 3.202], [9.013, 7.633, 6.727], [1.208, 9.466, 13.418], [6.839, 3.43, 13.419], [10.104, 4.71, 1.664], [11.505, 3.375, 12.9], [7.383, 0.176, 7.074]]}}, "structure_relaxed_by_dft": {"cubic_cell_side_angstrom": 13.87, "positions_angstrom": {"As": [[5.005, 3.767, 1.54], [0.385, 7.741, 6.998], [0.883, 7.934, 1.541], [10.892, 12.07, 3.619], [4.799, 9.117, 8.624], [9.045, 11.278, 5.11], [13.177, 8.328, 4.813], [4.735, 5.266, 4.624], [5.526, 4.394, 11.285], [9.449, 2.554, 11.938], [4.955, 7.766, 1.202], [10.693, 10.968, 12.648], [8.879, 7.887, 0.102], [2.935, 13.123, 11.69], [6.664, 10.672, 8.017], [8.377, 10.087, 12.841], [10.627, 0.782, 10.655], [0.732, 3.303, 7.666], [1.063, 9.518, 3.501], [1.705, 0.83, 1.001], [9.255, 9.008, 2.292], [12.955, 1.412, 11.138], [2.952, 6.725, 2.225], [0.152, 13.6, 2.667], [11.978, 4.847, 5.362], [9.055, 3.948, 9.894], [4.39, 11.624, 12.991], [7.133, 12.857, 4.66], [6.053, 3.079, 4.751], [3.071, 10.591, 9.568], [3.955, 12.9, 9.429], [5.956, 6.009, 6.672]], "Te": [[6.458, 12.415, 9.995], [8.803, 2.42, 2.217], [0.989, 3.345, 1.632], [10.251, 6.587, 4.287], [4.462, 1.773, 6.392], [13.571, 0.955, 6.994], [6.078, 13.55, 13.728], [11.74, 7.042, 10.88], [13.239, 13.516, 13.108], [11.447, 7.486, 13.65], [5.21, 11.677, 6.041], [1.612, 11.004, 7.447], [2.98, 4.791, 0.096], [0.28, 5.796, 4.312], [3.218, 8.43, 4.617], [5.462, 8.608, 11.11], [9.416, 8.819, 10.054], [10.176, 1.483, 4.46], [10.13, 11.522, 10.074], [2.591, 11.613, 1.095], [10.195, 12.824, 6.907], [7.086, 6.439, 10.613], [7.623, 11.13, 1.419], [11.597, 10.06, 1.96], [0.132, 13.531, 9.428], [13.356, 9.633, 8.596], [2.41, 3.545, 5.616], [3.421, 5.193, 9.132], [12.371, 11.197, 5.652], [12.922, 1.954, 3.633], [2.423, 2.686, 9.616], [3.952, 0.185, 2.566], [10.476, 13.419, 13.63], [10.648, 2.414, 8.466], [2.056, 13.398, 4.491], [4.187, 1.454, 12.455], [12.29, 6.09, 7.727], [7.866, 4.28, 6.248], [6.755, 2.661, 9.742], [0.115, 5.379, 11.801], [7.073, 8.198, 5.762], [2.266, 6.955, 11.054], [6.399, 5.852, 2.486], [5.218, 9.675, 2.973], [9.593, 7.603, 6.901], [1.292, 9.575, 13.421], [6.747, 3.242, 13.535], [10.265, 4.648, 1.449], [11.583, 3.434, 13.191], [7.805, 0.713, 6.499]]}}, "run_times": ["a learned potential's quench at 0.5 K/ps in LAMMPS, 4 melts to a run, 4 runs (400 atoms): 4,642 to 4,700 s each on 4 vCPUs (Intel Xeon).", "a learned potential's quench of 6 small cells in LAMMPS (82 atoms): 190 s on 4 vCPUs (Intel Xeon).", "r²SCAN-D3 relaxation, 6 runs (82 atoms): 187 to 365 s each on 16 vCPUs (AMD EPYC).", "r²SCAN-D3 single point, 6 runs (82 atoms): 10 to 35 s each on 16 vCPUs (AMD EPYC, Intel Xeon).", "HSE06 single point, 6 runs (82 atoms): 28 to 92 s each on 16 vCPUs (AMD EPYC, Intel Xeon)."]}